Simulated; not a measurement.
{"material": "P6₃/mmc Ti(10-10) on P2₁2₁2₁ BaSiO₃(001)", "family": "metals on semiconductors and insulators", "design": {"substrate": "BaSiO3", "film": "Ti", "fit": 1}, "method": "One abrupt interface between two stoichiometric slabs in vacuum, at 0 K, with the film strained to the substrate. Indices are on the axes of each space group's standard setting. Each crystal was relaxed beforehand in r²SCAN+rVV10 in VASP. The learned potential PET-MAD ranked its faces and endings, and with D3 chose the arrangement, and but for magnetic metals and some other magnets set the film's thinning and inner displacements and each slab's far face, which DFT holds as they are. r²SCAN+rVV10 in our DFT code (PAW, 480 eV, dipole correction) relaxed up to 6 Å on each side of the interface, and the same atoms of each slab alone, for up to three pairs of endings. The values are those of the pair with the highest work of separation less the cost of its two cuts, which is the potential's less what the bare slabs gain in DFT. Band edges are those of the unstrained bulk crystals in HSE06, plus any spin–orbit shift from r²SCAN in VASP, lined up by the atoms' potentials in each slab's middle, and followed to the interface along any field there.", "check_against_measurements": {"summary": "The barriers were compared with published measurements on 249 pairs, whatever face was measured and with a pair's two barriers related by its measured gap, and were 0.45 eV off for electrons and 0.53 for holes (root mean square), with the largest misses on wide gaps. Their differences between two substrates under one metal beat predicting none, though for electrons only narrowly without the gaps of over 5 eV, but those between two metals on one substrate didn't: they were 0.44 eV off against 0.38, though 70% of those measured at 0.2 eV or more had the right sign. The works were compared with those of 62 pairs, mostly from liquid drops on ceramics or glass and then raised by 28% (the median by which the solid metals' calculated surface energies exceed their liquids' measured surface tensions), and were 0.76 J/m² too high on average, most of all on nitrides, SiC and diamond, and their differences were worse than predicting none (1.04 against 0.54 J/m²). The dipole is unchecked. Where two metals' barriers were calculated to differ by 0.65 eV or more, the measured difference was typically a third of that, so a ranking of metals is the calculation's, and may not hold in real contacts. The 25 electron barriers that were calculated at 0.6 eV or less, with 1.5 eV or more for holes, were 0.5 eV too low on average. About a fifth of the library was added after this comparison: most of its magnets, ordered alloys and semimetals, every crystal of over 24 atoms, and those with Pr, Nd or a noble gas. Eleven electron barriers with those metals, seven of them Cr's, were then 0.77 eV off, or 0.43 without Cr on BN, which was 2.2 eV too low. Three more were stopped unfinished.", "properties": {"electron barrier": {"bar": "missed, with an error in a change of substrate of 0.63 eV, against a bar of 0.40 and 1.31 for predicting no change", "least_change_taken_as_resolved": "0.65 eV"}, "hole barrier": {"bar": "missed, with an error in a change of substrate of 0.80 eV, against a bar of 0.40 and 1.71 for predicting no change", "least_change_taken_as_resolved": "0.8 eV"}}, "failed": {"a barrier's change between two metals on one substrate": "an error of 0.44 eV, against a bar of 0.40 and 0.38 for predicting no change", "work of separation": "an error in a change of 1.04 J/m², against a bar of 0.45 and 0.54 for predicting no change"}}, "known_limit": "Against measurements of liquid metals on crystals with a gap, this method's works of separation did worse than predicting no change. They are those of ideal, clean faces, and can be many times the measured ones, above all on diamond, SiC and nitrides.", "warnings": ["Nothing tests how far the two crystals would react in time, or whether this interface could be grown. Other faces, endings or oxygen contents can give very different values."], "caution": "Some of these results are doubtful; see the notes after them.", "substrate": {"formula": "BaSiO3", "space_group": "P2_12_12_1", "lattice_lengths_A": [4.569, 5.577, 12.419], "face": "(001)", "cells_in_the_ending": 1, "outer_planes_before_relaxing": "O, Ba at 0.3 Å, SiO at 1.0 Å, O at 1.5 Å", "on_the_relaxed_bare_face": "each element's outermost atom lies at a depth of 0.0 Å for O, 0.3 Å for Ba and 1.1 Å for Si", "hse06_gap_eV": 6.46, "r2scan_rvv10_gap_without_spin_orbit_coupling_eV": 5.34, "spin_orbit_coupling_included": true, "bare_ionisation_energy_eV": 6.37, "bare_electron_affinity_eV": -0.09}, "film": {"formula": "Ti", "space_group": "P6_3/mmc", "lattice_lengths_A": [2.93, 2.93, 4.638], "face": "(10-10)", "cells_in_the_ending": 1, "outer_planes_before_relaxing": "Ti, Ti at 0.8 Å, Ti at 2.5 Å", "note": "The lattice lengths are the unstrained crystal's, and the bare levels the strained film's.", "bare_work_function_eV": 3.67}, "fit": "2 cells of Ti(10-10) on 1 of BaSiO₃(001), with [0001] along [100], in 25.5 Å² and 50 atoms; the film is strained by −1.5% and −4.8% in the plane and +3.6% along its normal", "values": {"electron_barrier_eV": 0.34, "hole_barrier_eV": 6.12, "work_of_separation_J_per_m2": 1.89, "shortest_distance_across_A": 2.08, "interface_dipole_eV": 3.43}, "standard_errors": {"electron_barrier_eV": 0.05, "hole_barrier_eV": 0.05, "interface_dipole_eV": 0.05}, "definitions": {"electron_barrier_eV": "The substrate's conduction edge less the Fermi level.", "hole_barrier_eV": "The Fermi level less the substrate's valence edge.", "work_of_separation_J_per_m2": "The energy to part the interface into two relaxed slabs, with the film still strained.", "shortest_distance_across_A": "The shortest distance between an atom of the substrate and one of the film.", "interface_dipole_eV": "How far joining raises the film's levels against the substrate's, from where a common vacuum level puts them.", "standard_errors": "Rough allowances for tied endings, a field in a slab, charge in r²SCAN's bands or a semimetal's gap on the k-mesh. They aren't statistical, and leave out the method's own error."}, "search": ["the learned potential PET-MAD, with D3's dispersion, relaxed 32 placings, and has a work of separation of 2.18 J/m² for this one", "BaSiO₃ ends, before relaxing and in one cell of its face, in O, Ba at 0.3 Å, SiO at 1.0 Å, O at 1.5 Å", "Ti ends, before relaxing and in one cell of its face, in Ti, Ti at 0.8 Å, Ti at 2.5 Å"], "other_endings": [], "bonding": "shortest distance across 2.08 Å (Ti–O, the film's atom first); contacts within 1.17 times their covalent radii and 0.7 Å of both atoms' shortest: Ti–O 7.8 per nm² at 2.08 Å, Ti–Ba 3.9 per nm² at 3.39 Å", "structure": {"cell_A": [[4.569, 0.0, 0.0], [0.0, 5.577, 0.0], [0.0, 0.0, 43.2]], "symbols": "O Ba O Si O O Si O Ba O O Ba O Si O O Si O Ba O O Ba O Si O O Si O Ba O Ti Ti Ti Ti Ti Ti Ti Ti Ti Ti Ti Ti Ti Ti Ti Ti Ti Ti Ti Ti", "substrate_atoms": 30, "positions_from_the_learned_potential_A": [[3.47, 2.27, 6.65], [1.26, 3.79, 6.94], [3.47, 5.15, 7.44], [3.77, 1.13, 7.71], [0.84, 1.17, 8.09], [3.13, 1.52, 9.22], [1.5, 1.66, 9.54], [1.21, 3.23, 9.73], [3.54, 4.53, 10.39], [1.16, 0.66, 10.74], [3.41, 3.43, 12.78], [1.05, 1.76, 13.1], [3.4, 0.45, 13.69], [3.1, 4.47, 13.95], [1.48, 4.36, 14.32], [3.76, 4.01, 15.41], [0.81, 3.89, 15.78], [1.11, 2.34, 16.04], [3.34, 1.03, 16.63], [1.13, 4.94, 16.95], [3.46, 2.08, 19.12], [1.27, 3.71, 19.16], [3.54, 5.06, 19.95], [3.78, 1.03, 20.28], [0.79, 1.28, 20.72], [3.08, 1.4, 21.75], [1.5, 1.31, 22.22], [1.18, 2.65, 23.04], [3.51, 4.1, 22.75], [1.21, 5.54, 23.04], [3.48, 4.09, 36.55], [1.19, 2.69, 35.49], [3.48, 2.7, 34.04], [1.19, 1.3, 32.92], [3.48, 4.1, 31.41], [1.19, 2.69, 30.34], [3.47, 2.69, 28.82], [1.18, 1.3, 27.68], [3.48, 4.09, 26.26], [1.19, 2.71, 25.08], [3.48, 1.3, 36.55], [1.19, 5.48, 35.49], [3.48, 5.49, 34.04], [1.19, 4.09, 32.92], [3.48, 1.31, 31.41], [1.19, 5.48, 30.34], [3.47, 5.48, 28.82], [1.2, 4.09, 27.7], [3.47, 1.3, 26.22], [1.2, 5.48, 25.08]], "relaxed_positions_A": [[3.47, 2.27, 6.65], [1.26, 3.79, 6.94], [3.47, 5.15, 7.44], [3.77, 1.13, 7.71], [0.84, 1.17, 8.09], [3.13, 1.52, 9.22], [1.5, 1.66, 9.54], [1.21, 3.23, 9.73], [3.54, 4.53, 10.39], [1.16, 0.66, 10.74], [3.41, 3.43, 12.78], [1.05, 1.76, 13.1], [3.4, 0.45, 13.69], [3.1, 4.47, 13.95], [1.48, 4.36, 14.32], [3.76, 4.01, 15.41], [0.81, 3.89, 15.78], [1.11, 2.34, 16.04], [3.34, 1.03, 16.63], [1.13, 4.94, 16.95], [3.46, 2.17, 19.05], [1.26, 3.79, 19.27], [3.51, 5.13, 19.75], [3.76, 1.07, 20.18], [0.78, 1.28, 20.63], [3.06, 1.4, 21.65], [1.49, 1.31, 22.14], [1.16, 2.65, 22.95], [3.5, 4.09, 22.71], [1.2, 5.54, 22.95], [3.45, 4.09, 36.48], [1.17, 2.69, 35.43], [3.45, 2.7, 33.98], [1.17, 1.3, 32.85], [3.46, 4.09, 31.34], [1.17, 2.69, 30.27], [3.45, 2.69, 28.74], [1.17, 1.3, 27.6], [3.46, 4.09, 26.11], [1.18, 2.72, 25.03], [3.45, 1.3, 36.48], [1.17, 5.48, 35.43], [3.45, 5.49, 33.98], [1.17, 4.09, 32.85], [3.46, 1.3, 31.34], [1.17, 5.48, 30.27], [3.45, 5.49, 28.74], [1.17, 4.09, 27.65], [3.45, 1.3, 26.17], [1.19, 5.46, 25.03]], "largest_force_eV_per_A": 0.031}, "notes_on_the_results": {"warnings": ["The slab of BaSiO₃ carries a field, by which its levels are put 0.34 eV lower at the interface than in its middle. The values are less sure for that."]}, "run_times": ["structure search with the learned potential PET-MAD and D3 (50 atoms): 181 s on 16 vCPUs (AMD EPYC).", "r²SCAN+rVV10 potentials and edges of a bulk crystal in our DFT code (20 atoms): 14 s on 16 vCPUs (AMD EPYC).", "HSE06 band edges of a bulk crystal in our DFT code (20 atoms): 12 s on 16 vCPUs (AMD EPYC).", "r²SCAN+rVV10 relaxation of a slab in our DFT code (50 atoms): 2,131 s on 16 vCPUs (Intel Xeon).", "r²SCAN+rVV10 single point of a slab in our DFT code (50 atoms): 859 s on 16 vCPUs (Intel Xeon).", "r²SCAN+rVV10 relaxation of a slab in our DFT code, 2 runs (20 to 30 atoms): 42 to 45 s each on 16 vCPUs (Intel Xeon).", "r²SCAN+rVV10 single point of a slab in our DFT code, 2 runs (20 to 30 atoms): 28 to 34 s each on 16 vCPUs (Intel Xeon)."]}